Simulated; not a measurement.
{"formula": "SnTa2Te4", "space_group": "P2_1/c", "property": "Bader charges", "method": {"name": "r²SCAN+rVV10, with Bader's analysis of the density", "program": "our DFT code", "known_error": "In our tests on over 100 crystals, our DFT code's and VASP's mean charges of an element differed by 0.01 e in the median, and by about 0.3 e at most, in perchlorates, where our DFT code's match a calculation with all the electrons."}, "notes": ["A Bader charge is not an oxidation state: in a salt it's usually smaller, and in an alloy it also counts how the atoms share the space.", "Our own script averages the atoms' charges, and gives any maximum of the density on a bond between two like atoms of a non-metal or metalloid to those atoms.", "Electrons between the atoms, as in an electride, count as an atom's unless the density has a maximum there.", "The values leave out spin–orbit coupling."], "caution": "The crystal's structure or ground state is in some doubt; see the notes after the results.", "structure": {"cell": {"a": 6.733, "b": 8.1, "c": 15.174, "beta": 108.85}, "sites": [["Sn", "4e", 0.2503, 0.1255, 0.251], ["Ta", "4e", 0.1422, 0.0277, 0.7497], ["Ta", "4e", 0.358, 0.7214, 0.75], ["Te", "4e", 0.0467, 0.2487, 0.8821], ["Te", "4e", 0.1439, 0.752, 0.8815], ["Te", "4e", 0.3557, -0.0012, 0.6179], ["Te", "4e", 0.4518, 0.4983, 0.6189]], "relaxed_in": "r²SCAN+rVV10", "starting_structure": "a guess, made by putting other elements into another crystal's structure, and relaxing or resizing it with learned potentials"}, "values": {"mean_charges_e": {"Sn": 0.05, "Ta": 1.13, "Te": -0.58}, "mean_basin_volumes_Å3": {"Sn": 21.4, "Ta": 15.6, "Te": 35.8}}, "ground_state": {"method": "r²SCAN+rVV10", "program": "our DFT code", "energy_above_hull_meV_per_atom": 0, "magnetic_order": "none"}, "notes_on_the_results": {"notes": ["The remaining notes are on the crystal's structure and ground state.", "The ground state's bands, in r²SCAN+rVV10, touch or overlap only slightly, and that functional can close a real gap."]}, "run_times": {"this_property": ["Our DFT code, r²SCAN+rVV10 single point with Bader charges (28 atoms, 120 k-points): 78 s on 16 vCPUs (AMD EPYC)."]}}